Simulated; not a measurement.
{"reaction": "ScCl3 + AlH(CH3)2 → ScHCl2 + Al(CH3)2Cl", "what": "Exchange of ligands in the gas: Cl on Sc changes places with H on the Al of AlH(CH3)2.", "about": "One reaction of two uncharged molecules in the gas. The first is a precursor for atomic layer or chemical vapour deposition, a fragment of one or the product of its earlier exchanges, and the other a co-reactant, etchant, by-product or radical that it may meet. Such reactions run where doses overlap, and are only analogues of those on a surface. The reaction was listed by rule, so the same pair may react faster in another way, and its molecules may never have been made. Each is taken as a monomer, though some, such as BH3 and many of Al's, dimerise. Formulas show which atoms are joined, and no multiple bonds.", "method": {"program": "PySCF 2.15.1, in Gaussian basis sets with density fitting. Elements beyond Kr have scalar-relativistic core potentials, and lighter ones no relativity.", "search": "The learned potential OrbMol-v2 searched each molecule's shapes, conformers and spins. It sought the path from random guesses with the bonds half made, and by drawing the free molecules together, and followed each saddle down on both sides. Isomers of one complex are taken to interconvert freely.", "structures": "The lowest few forms of each molecule and the lowest path's saddles were relaxed in ωB97X-D3(BJ), in def2-TZVP with def2-SVP on C and H. So were that path's intermediates, and the reactants' complex and the deepest one where the potential binds them by over 34 kJ/mol, in one whole spin. That functional also gave the harmonic vibrations (by finite differences), the dipoles, the Mayer bond orders and the Hirshfeld charges, whose free atoms are spherical, spin-restricted Hartree–Fock ones.", "energies": "Single points on those structures in def2-TZVPD, with no counterpoise correction. ωB97M-V is the main method, and each molecule has the spin that is lowest in it. Open shells are unrestricted, and so is a singlet saddle, pair's complex or molecule with a partly filled d shell, where ωB97X-D3(BJ) finds that lower. Those states were tested for stability only in that functional, from which the others start. The d⁰ molecules of Cr, Ru and Os were tested too, unless a doubt says otherwise, but are taken as open shells only where all four functionals prefer that by 8 kJ/mol or more, since exact exchange favours it. Other singlet molecules are restricted and untested. r²SCAN has no exact exchange, and usually puts barriers too low. Spin–orbit coupling is left out, but for the levels of free O, OH and halogen atoms, which are from separate first-order PBE0 runs in our DFT code.", "CCSD(T)": "On restricted Hartree–Fock orbitals with a frozen core, in def2-TZVPP, plus MP2's change on going to def2-QZVPP. It isn't extrapolated to a complete basis. Transition metals' outer s and p shells, and the d shells of Ga to Br and In to I, are correlated in these valence bases with no counterpoise correction, which overbinds their saddles and complexes (by up to 26 kJ/mol, or 39%, in a few tests in MP2).", "thermal_terms": "Ideal gases at 1 bar, of rigid rotors with unscaled harmonic vibrations, each in one conformer. The entropy of modes under about 100 cm⁻¹ is damped by Grimme's formula. All the methods share these terms.", "rates": "Transition-state theory from the free reactants over each saddle, with Eckart's tunnelling. That is in series with their meeting, as hard spheres 5 Å across, and with the products' parting, by detailed balance with such a meeting (or for a single product, with its falling apart at kT/h). They're forward rates, in the limit of high pressure, with any complex in a steady state. An error of 10 kJ/mol changes one eightfold at 300 °C. The shared entropies' error can be tenfold too, and isn't in the spread."}, "known_errors": ["Against measurements on small molecules, ωB97M-V missed three of our five marks. Its reaction enthalpies are off by 7 kJ/mol on average (8%) in 27 cases with no transition metal, which passed, and by 20 (24%) in 14 with one, which missed. Its 16 rates of abstraction are off threefold on average, which passed. Its 12 other rates are off twentyfold, and their changes between like cases by 106%, which missed. The worst are its only two of transition metals: Ti(NMe2)4 with NH3 is ten million times too slow, for no known reason, and Fe(CO)4 with H2, which changes spin, 20,000 times too fast. Its 20 activation energies are off by 7 kJ/mol (42%), which missed. In that order CCSD(T), which lacks that Ti case, is off by 6%, 16%, elevenfold, eightfold and 21%. Four more cases have no calculated rate. Nearly all the rates are of silanes and germanes, and none is of Mo, W, Ru, Rh or Ir, nor of an exchange between centres, a silylation, an addition to an oxo or a transfer of O.", "In 47 random cases with a rate, most of them small, a separate search from other random starts gave one over ten times higher in 1 (2%), by 300,000 times, and over ten times lower in 2.", "DFT refines only the potential's lowest saddle for a stage, unless that fails. "], "molecules": {"ScCl3": {"spin": "singlet", "reacting_bonds": ["Sc–Cl 2.27 Å, order 1.09"], "charges_e": ["Sc +0.70"], "dipole_D": 0.01, "symmetry_number": 6}, "AlH(CH3)2": {"spin": "singlet", "reacting_bonds": ["Al–H 1.59 Å, order 0.94"], "charges_e": ["Al +0.55"], "dipole_D": 0.75, "symmetry_number": 2}, "ScHCl2": {"spin": "singlet", "reacting_bonds": ["Sc–H 1.79 Å, order 0.96"], "charges_e": ["Sc +0.71"], "dipole_D": 0.46, "symmetry_number": 2}, "Al(CH3)2Cl": {"spin": "singlet", "reacting_bonds": ["Al–Cl 2.11 Å, order 1.14"], "charges_e": ["Al +0.58"], "dipole_D": 2.18, "symmetry_number": 2}}, "reaction_enthalpy_at_298_K_kJ_mol": {"ωB97M-V": 41.9, "PW6B95-D3(BJ)": 49.5, "PBE0-D3(BJ)": 49.4, "r²SCAN-D4": 52.9, "CCSD(T)": 51.4, "range": "11.0 kJ/mol, 22% of their mean size", "signs": "agree"}, "of_which_zero_point_kJ_mol": -2.1, "reaction_entropy_at_298_K_J_mol_K": 11.2, "ωB97M-V_reaction_free_energy_at_1_bar_kJ_mol": {"100 °C": 37.4, "200 °C": 35.7, "300 °C": 33.9, "400 °C": 32.1}, "paths": [{"whole_spin": "singlet", "tries": 64, "path": "The lowest found. A lower one may exist.", "stages": [{"no_barrier": "On the potential the free reactants can fall together into an intermediate with both the old and the new bonds with no barrier. ωB97X-D3(BJ) single points at 22 places on that approach, from +1 to -188 kJ/mol over those molecules in their lowest spins, show none over 4 kJ/mol, though one between two of them wouldn't show, and that functional and basis tend to bind more than ωB97M-V does."}, {"no_barrier": "On the potential the free products can fall together into an intermediate with both the old and the new bonds with no barrier. ωB97X-D3(BJ) single points at 23 places on that approach, from +1 to -239 kJ/mol over those molecules in their lowest spins, show none over 4 kJ/mol, though one between two of them wouldn't show, and that functional and basis tend to bind more than ωB97M-V does."}], "lowest_complexes_found": [{"what": "an intermediate with both the old and the new bonds", "enthalpy_over_the_free_reactants_at_298_K_kJ_mol": {"ωB97M-V": -154.0, "PW6B95-D3(BJ)": -156.9, "PBE0-D3(BJ)": -159.1, "r²SCAN-D4": -157.7, "range": "5.1 kJ/mol, 3% of their mean size", "signs": "agree"}, "entropy_at_298_K_J_mol_K": -165.6, "parting": ["Sc–Cl 2.41 Å, order 0.67", "Al–H 1.71 Å, order 0.43"], "forming": ["Sc–H 1.92 Å, order 0.52", "Al–Cl 2.35 Å, order 0.52"], "other_bonds_between_the_two": ["Sc–Al 3.02 Å, order 0.19"], "charge_on_the_first_reactants_atoms_e": -0.01}, {"what": "the reactants' complex", "enthalpy_over_the_free_reactants_at_298_K_kJ_mol": {"ωB97M-V": -137.7, "PW6B95-D3(BJ)": -140.8, "PBE0-D3(BJ)": -143.6, "r²SCAN-D4": -144.1, "range": "6.4 kJ/mol, 5% of their mean size", "signs": "agree"}, "entropy_at_298_K_J_mol_K": -177.6, "parting": ["Sc–Cl 2.40 Å, order 0.68", "Al–H 1.58 Å, order 0.97"], "forming": ["Sc–H 4.10 Å, order 0.00", "Al–Cl 2.34 Å, order 0.53"], "other_bonds_between_the_two": ["Sc–C 2.26 Å, order 0.58"], "charge_on_the_first_reactants_atoms_e": -0.05}]}], "rates": {"no_saddle": "The methods enter only by the reaction's free energy, so their agreement says nothing of the rate's error.", "°C": [100, 200, 300, 400], "log10_rate_constant_cm3_per_molecule_and_s": {"ωB97M-V": [-14.8, -13.4, -12.5, -11.9], "PW6B95-D3(BJ)": [-15.8, -14.2, -13.2, -12.5], "PBE0-D3(BJ)": [-15.8, -14.2, -13.2, -12.5], "r²SCAN-D4": [-16.3, -14.6, -13.5, -12.7], "CCSD(T)": [-16.1, -14.5, -13.4, -12.6], "range": [1.5, 1.2, 1.0, 0.8]}, "ωB97M-V_log10_chance_per_collision": [-5.3, -4.0, -3.1, -2.5], "ωB97M-V_limited_at_300_°C_by": "the products' parting, so this is only a ceiling, and the need to line up can make the real rate far lower"}, "doubts": ["Some of these results are doubtful; see the notes after them."], "notes_on_the_results": {"doubts": ["At 100 °C and 1 bar a complex's free energy in ωB97M-V is 92 kJ/mol under both the free reactants' and the products'. So once collisions have cooled it the pair can be held there, and the products may come far more slowly than this rate, which counts only free reactants."]}, "run_times": ["search over shapes, conformers and spins, with the learned potential OrbMol-v2, 4 runs (4 to 10 atoms): 12 to 28 s each on 4 vCPUs (AMD EPYC).", "ωB97X-D3(BJ) relaxations and vibrations, and single points in four functionals, in PySCF (4 atoms): 77 s on 8 vCPUs (AMD EPYC).", "ωB97X-D3(BJ) relaxations and vibrations, and single points in four functionals, in PySCF, 3 runs (4 to 10 atoms): 59 to 141 s each on 4 vCPUs (AMD EPYC).", "search for a reaction's path, with the learned potential OrbMol-v2 (14 atoms): 188 s on 16 vCPUs (Intel Xeon).", "ωB97X-D3(BJ) single points along a path, in PySCF, 2 runs (14 atoms): 236 to 276 s each on 8 vCPUs (AMD EPYC).", "ωB97X-D3(BJ) relaxation of a complex, its vibrations, and single points in four functionals, in PySCF, 2 runs (14 atoms): 939 to 1,156 s each on 8 vCPUs (AMD EPYC, Intel Xeon).", "CCSD(T) in a triple-zeta basis, and MP2 in that and a quadruple-zeta one, in PySCF, 2 runs (4 to 10 atoms): 167 to 182 s each on 8 vCPUs (AMD EPYC).", "CCSD(T) in a triple-zeta basis, and MP2 in that and a quadruple-zeta one, in PySCF, 2 runs (4 to 10 atoms): 91 to 158 s each on 4 vCPUs (AMD EPYC)."]}